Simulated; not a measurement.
{"material": "Fm-3m ThP(100) on F-43m HfPdSn(100)", "family": "metals on semiconductors and insulators", "design": {"substrate": "HfPdSn", "film": "ThP", "fit": 1}, "method": "One abrupt interface between two stoichiometric slabs in vacuum, at 0 K, with the film strained to the substrate. Indices are on the axes of each space group's standard setting. Each crystal was relaxed beforehand in r²SCAN+rVV10 in VASP. The learned potential PET-MAD ranked its faces and endings, and with D3 chose the arrangement, and but for magnetic metals and some other magnets set the film's thinning and inner displacements and each slab's far face, which DFT holds as they are. r²SCAN+rVV10 in our DFT code (PAW, 480 eV, dipole correction) relaxed up to 6 Å on each side of the interface, and the same atoms of each slab alone, for up to three pairs of endings. The values are those of the pair with the highest work of separation less the cost of its two cuts, which is the potential's less what the bare slabs gain in DFT. Band edges are those of the unstrained bulk crystals in HSE06, plus any spin–orbit shift from r²SCAN in VASP, lined up by the atoms' potentials in each slab's middle, and followed to the interface along any field there.", "check_against_measurements": {"summary": "The barriers were compared with published measurements on 249 pairs, whatever face was measured and with a pair's two barriers related by its measured gap, and were 0.45 eV off for electrons and 0.53 for holes (root mean square), with the largest misses on wide gaps. Their differences between two substrates under one metal beat predicting none, though for electrons only narrowly without the gaps of over 5 eV, but those between two metals on one substrate didn't: they were 0.44 eV off against 0.38, though 70% of those measured at 0.2 eV or more had the right sign. The works were compared with those of 62 pairs, mostly from liquid drops on ceramics or glass and then raised by 28% (the median by which the solid metals' calculated surface energies exceed their liquids' measured surface tensions), and were 0.76 J/m² too high on average, most of all on nitrides, SiC and diamond, and their differences were worse than predicting none (1.04 against 0.54 J/m²). The dipole is unchecked. Where two metals' barriers were calculated to differ by 0.65 eV or more, the measured difference was typically a third of that, so a ranking of metals is the calculation's, and may not hold in real contacts. The 25 electron barriers that were calculated at 0.6 eV or less, with 1.5 eV or more for holes, were 0.5 eV too low on average. About a fifth of the library was added after this comparison: most of its magnets, ordered alloys and semimetals, every crystal of over 24 atoms, and those with Pr, Nd or a noble gas. Eleven electron barriers with those metals, seven of them Cr's, were then 0.77 eV off, or 0.43 without Cr on BN, which was 2.2 eV too low. Three more were stopped unfinished.", "properties": {"electron barrier": {"bar": "missed, with an error in a change of substrate of 0.63 eV, against a bar of 0.40 and 1.31 for predicting no change", "least_change_taken_as_resolved": "0.65 eV"}, "hole barrier": {"bar": "missed, with an error in a change of substrate of 0.80 eV, against a bar of 0.40 and 1.71 for predicting no change", "least_change_taken_as_resolved": "0.8 eV"}}, "failed": {"a barrier's change between two metals on one substrate": "an error of 0.44 eV, against a bar of 0.40 and 0.38 for predicting no change", "work of separation": "an error in a change of 1.04 J/m², against a bar of 0.45 and 0.54 for predicting no change"}}, "known_limit": "Against measurements of liquid metals on crystals with a gap, this method's works of separation did worse than predicting no change. They are those of ideal, clean faces, and can be many times the measured ones, above all on diamond, SiC and nitrides. Our DFT code often warns that a k-mesh, which is shifted off Γ, lacks the crystal's symmetry. For 107 bulk crystals with that warning, the HSE06 gaps were within 0.1 eV of VASP's. Its effect on the slabs is untested.", "warnings": ["Nothing tests how far the two crystals would react in time, or whether this interface could be grown. Other faces, endings or oxygen contents can give very different values."], "caution": "Some of these results are doubtful; see the notes after them.", "substrate": {"formula": "HfPdSn", "space_group": "F-43m", "lattice_lengths_A": [6.301, 6.301, 6.301], "face": "(100)", "cells_in_the_ending": 2, "outer_planes_before_relaxing": "Pd, Hf₂Sn₂ at 1.6 Å", "on_the_relaxed_bare_face": "each element's outermost atom lies at a depth of 0.0 Å for Pd, 1.2 Å for Sn and 1.4 Å for Hf", "hse06_gap_eV": 0.58, "r2scan_rvv10_gap_without_spin_orbit_coupling_eV": 0.48, "spin_orbit_coupling_included": true, "bare_ionisation_energy_eV": 4.46, "bare_electron_affinity_eV": 3.88}, "film": {"formula": "ThP", "space_group": "Fm-3m", "lattice_lengths_A": [5.854, 5.854, 5.854], "face": "(100)", "cells_in_the_ending": 1, "outer_planes_before_relaxing": "ThP, ThP at 2.9 Å", "on_the_relaxed_bare_face": "each element's outermost atom lies at a depth of 0.0 Å for P and 0.2 Å for Th", "note": "The lattice lengths are the unstrained crystal's, and the bare levels the strained film's.", "bare_work_function_eV": 2.91}, "fit": "5 cells of ThP(100) on 4 of HfPdSn(100), with [031] along [01-1], in 79.4 Å² and 124 atoms; the film is strained by −3.7% and −3.7% in the plane and +0.8% along its normal", "values": {"electron_barrier_eV": 0.21, "hole_barrier_eV": 0.37, "work_of_separation_J_per_m2": 1.66, "shortest_distance_across_A": 2.4, "interface_dipole_eV": -1.18}, "standard_errors": {}, "definitions": {"electron_barrier_eV": "The substrate's conduction edge less the Fermi level.", "hole_barrier_eV": "The Fermi level less the substrate's valence edge.", "work_of_separation_J_per_m2": "The energy to part the interface into two relaxed slabs, with the film still strained.", "shortest_distance_across_A": "The shortest distance between an atom of the substrate and one of the film.", "interface_dipole_eV": "How far joining raises the film's levels against the substrate's, from where a common vacuum level puts them."}, "search": ["the learned potential PET-MAD, with D3's dispersion, relaxed 32 placings, and has a work of separation of 1.84 J/m² for this one", "HfPdSn(100) is made neutral by a partly filled outer plane, and ends, before relaxing and in 2 cells of its face, in Pd, Hf₂Sn₂ at 1.6 Å", "ThP ends, before relaxing and in one cell of its face, in ThP, ThP at 2.9 Å"], "other_endings": [], "bonding": "shortest distance across 2.40 Å (P–Pd, the film's atom first); contacts within 1.17 times their covalent radii and 0.7 Å of both atoms' shortest: P–Pd 2.5 per nm² at 2.40–2.41 Å, Th–Pd 2.5 per nm² at 2.80 Å, P–Hf 2.5 per nm² at 2.84 Å, Th–Sn 7.6 per nm² at 3.46–3.85 Å, Th–Hf 2.5 per nm² at 3.48 Å", "structure": {"cell_A": [[0.0, 8.911, 0.0], [-8.911, 0.0, 0.0], [0.0, 0.0, 46.08]], "symbols": "Pd Hf Sn Hf Sn Pd Pd Hf Sn Hf Sn Pd Pd Hf Sn Hf Sn Pd Pd Hf Sn Hf Sn Pd Pd Hf Sn Hf Sn Pd Pd Hf Sn Hf Sn Pd Pd Hf Sn Hf Sn Pd Pd Hf Sn Hf Sn Pd Pd Hf Sn Hf Sn Pd Pd Hf Sn Hf Sn Pd Pd Hf Sn Hf Sn Pd Pd Hf Sn Hf Sn Pd Pd Hf Sn Hf Sn Pd Pd Hf Sn Hf Sn Pd Th P Th P Th P Th P Th P Th P Th P Th P Th P Th P Th P Th P Th P Th P Th P Th P Th P Th P Th P Th P", "substrate_atoms": 84, "positions_from_the_learned_potential_A": [[-2.22, 4.45, 6.87], [-4.47, 4.46, 8.24], [-6.68, 6.5, 8.02], [-8.9, 4.46, 8.25], [-6.68, 2.4, 8.02], [-8.91, 6.68, 9.76], [-8.91, 2.23, 9.76], [-6.68, 2.23, 11.31], [-0.0, 4.46, 11.33], [-2.23, 2.22, 11.31], [-8.91, 0.0, 11.33], [-2.23, 4.46, 12.88], [-6.68, 4.46, 12.88], [-4.46, 4.46, 14.46], [-2.23, 2.23, 14.46], [0.0, 4.46, 14.46], [-6.68, 2.23, 14.46], [0.0, 6.68, 16.04], [0.0, 2.23, 16.04], [-6.68, 2.23, 17.61], [-0.0, 4.46, 17.61], [-6.68, 6.68, 17.61], [-4.46, 4.46, 17.61], [-2.23, 4.46, 19.19], [-6.68, 4.46, 19.19], [-4.46, 4.46, 20.76], [-2.23, 2.23, 20.76], [0.0, 4.46, 20.76], [-2.23, 6.68, 20.76], [-0.0, 6.68, 22.34], [-0.0, 2.23, 22.34], [-2.22, 6.64, 23.91], [-0.0, 4.45, 23.99], [-2.23, 2.27, 23.91], [-0.0, 0.01, 23.83], [-2.23, 4.46, 25.57], [-6.68, 4.46, 25.57], [-0.02, 8.82, 26.83], [-6.95, 6.7, 27.06], [-0.13, 4.65, 27.38], [-6.41, 2.22, 27.06], [-8.68, 2.04, 28.31], [-6.68, 8.91, 6.87], [-0.01, 0.0, 8.24], [-2.23, 2.05, 8.02], [-4.44, 0.0, 8.25], [-2.23, 6.86, 8.02], [-4.46, 2.23, 9.76], [-4.45, 6.68, 9.76], [-2.23, 6.69, 11.31], [-4.46, 0.0, 11.33], [-6.68, 6.68, 11.31], [-4.45, 4.46, 11.33], [-6.68, 8.91, 12.88], [-2.23, 8.91, 12.88], [0.0, 0.0, 14.46], [-6.68, 6.68, 14.46], [-4.46, 0.0, 14.46], [-2.23, 6.68, 14.46], [-4.46, 2.23, 16.04], [-4.46, 6.68, 16.04], [-2.23, 6.68, 17.61], [-4.46, 8.91, 17.61], [-2.23, 2.23, 17.61], [-0.0, 8.91, 17.61], [-6.68, 8.91, 19.19], [-2.23, 8.91, 19.19], [0.0, 0.0, 20.76], [-6.68, 6.68, 20.76], [-4.46, 0.0, 20.76], [-6.68, 2.23, 20.76], [-4.46, 2.23, 22.34], [-4.46, 6.68, 22.34], [-6.68, 2.28, 23.92], [-4.45, 8.91, 23.83], [-6.69, 6.64, 23.92], [-4.45, 4.46, 23.99], [-6.69, 0.0, 25.36], [-2.23, 0.0, 25.37], [-4.33, 4.28, 27.36], [-2.18, 2.17, 27.12], [-4.44, 0.09, 26.82], [-2.28, 6.74, 27.11], [-4.68, 6.88, 28.32], [-5.76, 7.14, 38.98], [-8.43, 8.03, 39.21], [-8.44, 8.04, 36.16], [-5.76, 7.15, 36.17], [-5.76, 7.15, 33.27], [-8.43, 8.03, 33.15], [-8.44, 7.98, 30.17], [-5.73, 7.17, 30.43], [-2.19, 0.01, 38.98], [-4.87, 0.91, 39.21], [-4.87, 0.91, 36.16], [-2.2, 0.02, 36.17], [-2.2, 0.02, 33.29], [-4.88, 0.92, 33.15], [-4.86, 0.96, 30.15], [-2.2, 0.01, 30.42], [-3.98, 3.58, 38.98], [-6.65, 4.47, 39.21], [-6.65, 4.47, 36.16], [-3.98, 3.58, 36.17], [-4.0, 3.59, 33.19], [-6.65, 4.47, 33.13], [-6.66, 4.47, 30.12], [-4.01, 3.66, 30.07], [-0.41, 5.36, 38.98], [-3.09, 6.25, 39.21], [-3.09, 6.26, 36.16], [-0.42, 5.36, 36.17], [-0.4, 5.36, 33.19], [-3.08, 6.25, 33.29], [-2.96, 6.26, 30.46], [-0.39, 5.28, 30.08], [-7.54, 1.79, 38.98], [-1.3, 2.69, 39.21], [-1.31, 2.69, 36.16], [-7.55, 1.8, 36.17], [-7.55, 1.8, 33.26], [-1.32, 2.7, 33.3], [-1.43, 2.68, 30.48], [-7.58, 1.77, 30.42]], "relaxed_positions_A": [[-2.22, 4.45, 6.87], [-4.47, 4.46, 8.24], [-6.68, 6.5, 8.02], [-8.9, 4.46, 8.25], [-6.68, 2.4, 8.02], [-8.91, 6.68, 9.76], [-8.91, 2.23, 9.76], [-6.68, 2.23, 11.31], [-0.0, 4.46, 11.33], [-2.23, 2.22, 11.31], [-8.91, 0.0, 11.33], [-2.23, 4.46, 12.88], [-6.68, 4.46, 12.88], [-4.46, 4.46, 14.46], [-2.23, 2.23, 14.46], [0.0, 4.46, 14.46], [-6.68, 2.23, 14.46], [0.0, 6.68, 16.04], [0.0, 2.23, 16.04], [-6.68, 2.23, 17.61], [0.0, 4.46, 17.61], [-6.68, 6.68, 17.61], [-4.46, 4.46, 17.61], [-2.23, 4.46, 19.19], [-6.68, 4.46, 19.19], [-4.46, 4.46, 20.76], [-2.23, 2.23, 20.76], [0.0, 4.46, 20.76], [-2.23, 6.68, 20.76], [0.0, 6.68, 22.34], [0.0, 2.23, 22.34], [-2.22, 6.64, 23.93], [-0.0, 4.44, 24.01], [-2.23, 2.28, 23.93], [-0.01, 0.01, 23.81], [-2.22, 4.46, 25.61], [-6.68, 4.46, 25.57], [0.02, 8.86, 26.81], [-6.94, 6.7, 27.04], [-0.12, 4.61, 27.39], [-6.41, 2.21, 27.04], [-8.63, 2.01, 28.39], [-6.68, 8.91, 6.87], [-0.01, 0.0, 8.24], [-2.23, 2.05, 8.02], [-4.44, 0.0, 8.25], [-2.23, 6.86, 8.02], [-4.46, 2.23, 9.76], [-4.45, 6.68, 9.76], [-2.23, 6.69, 11.31], [-4.46, 0.0, 11.33], [-6.68, 6.68, 11.31], [-4.45, 4.46, 11.33], [-6.68, 8.91, 12.88], [-2.23, 8.91, 12.88], [0.0, 0.0, 14.46], [-6.68, 6.68, 14.46], [-4.46, 0.0, 14.46], [-2.23, 6.68, 14.46], [-4.46, 2.23, 16.04], [-4.46, 6.68, 16.04], [-2.23, 6.68, 17.61], [-4.46, 8.91, 17.61], [-2.23, 2.23, 17.61], [0.0, 8.91, 17.61], [-6.68, 8.91, 19.19], [-2.23, 8.91, 19.19], [0.0, 0.0, 20.76], [-6.68, 6.68, 20.76], [-4.46, 0.0, 20.76], [-6.68, 2.23, 20.76], [-4.46, 2.23, 22.34], [-4.46, 6.68, 22.34], [-6.67, 2.27, 23.91], [-4.44, 8.91, 23.81], [-6.7, 6.64, 23.91], [-4.45, 4.47, 24.01], [-6.68, 0.0, 25.32], [-2.22, 0.0, 25.39], [-4.33, 4.31, 27.39], [-2.18, 2.14, 27.17], [-4.47, 0.05, 26.81], [-2.27, 6.77, 27.16], [-4.73, 6.9, 28.4], [-5.77, 7.13, 39.1], [-8.44, 8.03, 39.33], [-8.45, 8.03, 36.28], [-5.78, 7.14, 36.3], [-5.77, 7.14, 33.38], [-8.45, 8.02, 33.23], [-8.45, 7.99, 30.15], [-5.76, 7.15, 30.55], [-2.21, 0.0, 39.1], [-4.88, 0.9, 39.33], [-4.88, 0.9, 36.28], [-2.21, 0.01, 36.3], [-2.21, 0.01, 33.4], [-4.89, 0.91, 33.23], [-4.88, 0.94, 30.15], [-2.21, 0.01, 30.56], [-3.99, 3.57, 39.1], [-6.66, 4.46, 39.33], [-6.67, 4.46, 36.28], [-3.99, 3.57, 36.3], [-4.0, 3.58, 33.24], [-6.67, 4.46, 33.19], [-6.67, 4.46, 30.16], [-4.03, 3.63, 30.14], [-0.42, 5.35, 39.1], [-3.1, 6.24, 39.33], [-3.1, 6.25, 36.28], [-0.43, 5.36, 36.3], [-0.42, 5.35, 33.25], [-3.1, 6.24, 33.38], [-3.0, 6.25, 30.51], [-0.4, 5.3, 30.14], [-7.55, 1.79, 39.1], [-1.31, 2.68, 39.33], [-1.32, 2.68, 36.28], [-7.56, 1.79, 36.3], [-7.56, 1.79, 33.38], [-1.32, 2.68, 33.38], [-1.43, 2.68, 30.51], [-7.58, 1.78, 30.55]], "largest_force_eV_per_A": 0.058}, "notes_on_the_results": {"warnings": ["Alone, the slab of HfPdSn has states deep in its gap, as a face that isn't fully reconstructed does. Its bare levels, the dipole and the work may therefore be far from a real surface's, and so may the line-up where the crystals hardly bond."]}, "run_times": ["structure search with the learned potential PET-MAD and D3 (124 atoms): 178 s on 16 vCPUs (AMD EPYC).", "r²SCAN+rVV10 potentials and edges of a bulk crystal in our DFT code (3 atoms): 12 s on 16 vCPUs (Intel Xeon).", "HSE06 band edges of a bulk crystal in our DFT code (3 atoms): 8 s on 16 vCPUs (AMD EPYC).", "r²SCAN+rVV10 relaxation of a slab in our DFT code, 3 runs (40 to 124 atoms): 93 to 704 s each on 16 vCPUs (AMD EPYC, Intel Xeon).", "r²SCAN+rVV10 single point of a slab in our DFT code, 3 runs (40 to 124 atoms): 30 to 416 s each on 16 vCPUs (AMD EPYC, Intel Xeon)."]}